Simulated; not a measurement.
{"series": "Pairs of an interstitial O with a defect on a site of Si in β-Si3N4, at the charge +1", "what_changes": "the partner", "about": "These values are gathered from the members' own records, and the series may have further members that aren't given here. A pair of members is compared in the methods that have both. The methods disagree on it if two put it in opposite orders, each by more than any stated margin, and it's otherwise too close to tell if one is within that margin. Signs are counted likewise. A percentage is null where the mean size is within the margin. Agreement between methods doesn't show that they're right.", "quantities": [{"quantity": "the relaxation volume with the Fermi level tied to the conduction band's edge, in Å³", "methods_and_checks": ["Plane-wave PAW DFT, from supercells' stresses, with each method on its own lattice. Against measurements, and as a share of their mean size, HSE06 missed the volumes of 12 dopants in Si, Ge, GaAs and diamond by 20% on average, the pressure shifts of 16 levels in Si, Ge, GaAs and InP by 19%, and the traceless dipoles of 6 defects in Si and diamond by 26%, with every clear sign right. Most of those levels' shifts are largely the band's own. No other host was checked, and so no oxide or nitride."], "members": [{"member": "Al on a site of Si", "HSE06": 9.7, "DD-r²SCAN": 9.7, "r²SCAN": 9.4}, {"member": "P on a site of Si", "note": "In the search this pair lay above its separated parts at every Fermi level, so it isn't bound, and would last only while they can't move.", "HSE06": 5.9, "DD-r²SCAN": 5.7, "r²SCAN": 5.8}], "agreement": {"margin": 0.7, "all methods": {"on_each_member's_sign": {"agree": 2, "disagree": 0}, "on_each_pair's_order": {"agree": 1, "disagree": 0}}, "DD-r²SCAN against HSE06": {"on_each_member's_sign": {"agree": 2, "disagree": 0}, "on_each_pair's_order": {"agree": 1, "disagree": 0}, "mean_difference": -0.1, "mean_absolute_difference_as_percent_of_the_mean_size": 1.3, "mean_absolute_difference_in_changes_between_members_as_percent_of_their_mean_size": 5.3}, "r²SCAN against HSE06": {"on_each_member's_sign": {"agree": 2, "disagree": 0}, "on_each_pair's_order": {"agree": 1, "disagree": 0}, "mean_difference": -0.2, "mean_absolute_difference_as_percent_of_the_mean_size": 2.6, "mean_absolute_difference_in_changes_between_members_as_percent_of_their_mean_size": 5.3}}}]}